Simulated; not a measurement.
{"formula": "Sr3(SeO3)2I2", "space_group": "C2", "property": "Bader charges", "method": {"name": "r²SCAN, with Bader's analysis of the density", "program": "our DFT code", "known_error": "In our tests on over 100 crystals, our DFT code's and VASP's mean charges of an element differed by 0.01 e in the median, and by about 0.3 e at most, in perchlorates, where our DFT code's match a calculation with all the electrons."}, "notes": ["A Bader charge is not an oxidation state: in a salt it's usually smaller, and in an alloy it also counts how the atoms share the space.", "Our own script averages the atoms' charges, and gives any maximum of the density on a bond between two like atoms of a non-metal or metalloid to those atoms.", "The values leave out spin–orbit coupling.", "The remaining notes are on the crystal's structure and ground state.", "The gap in r²SCAN is typically 20 to 30% too narrow, by our tests.", "With spin–orbit coupling a gap in r²SCAN is usually too narrow, so it needn't be nearer the real one than the gap without."], "structure": {"cell": {"a": 13.251, "b": 5.703, "c": 7.424, "beta": 94.01}, "sites": [["Sr", "2a", 0, 0, 0], ["Sr", "4c", 0.2114, 0.5476, 0.1864], ["Se", "4c", 0.0959, 0.5458, 0.7633], ["I", "4c", 0.1445, 0.0592, 0.3994], ["O", "4c", 0.0247, 0.5938, 0.1939], ["O", "4c", 0.1328, 0.3082, 0.8966], ["O", "4c", 0.153, 0.7674, 0.895]], "relaxed_in": "r²SCAN", "starting_structure": "a guess, made by putting other elements into another crystal's structure, and relaxing or resizing it with learned potentials"}, "values": {"mean_charges_e": {"Sr": 1.65, "Se": 2.02, "I": -0.76, "O": -1.25}, "mean_basin_volumes_Å3": {"Sr": 17.9, "Se": 17.3, "I": 48.3, "O": 15.8}}, "ground_state": {"method": "r²SCAN", "program": "our DFT code", "energy_above_hull_meV_per_atom": 0, "magnetic_order": "none"}, "run_times": {"this_property": ["Our DFT code, r²SCAN single point with Bader charges (13 atoms, 162 k-points): 19 s on 16 vCPUs (Intel Xeon)."]}}